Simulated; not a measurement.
{"material": "Pbam Ca₂SnO₄(010) on Fm-3m BaO(100)", "family": "junctions of semiconductors and insulators", "design": {"substrate": "BaO", "film": "Ca2SnO4", "fit": 1}, "method": "One abrupt interface between two stoichiometric slabs in vacuum, at 0 K, with the film strained to the substrate. Indices are on the axes of each space group's standard setting. Each crystal was relaxed beforehand in r²SCAN+rVV10 in VASP. The learned potential PET-MAD ranked its faces and endings, and with D3 chose the arrangement, and but for magnetic metals and some other magnets set the film's thinning and inner displacements and each slab's far face, which DFT holds as they are. r²SCAN+rVV10 in our DFT code (PAW, 480 eV, dipole correction) relaxed up to 6 Å on each side of the interface, and the same atoms of each slab alone, for up to three pairs of endings. The values are those of the pair with the highest work of separation less the cost of its two cuts, which is the potential's less what the bare slabs gain in DFT. Band edges are those of the unstrained bulk crystals in HSE06, plus any spin–orbit shift from r²SCAN in VASP, lined up by the atoms' potentials in each slab's middle, and followed to the interface along any field there.", "check_against_measurements": {"summary": "The valence offsets were compared with published measurements on 103 pairs, whatever face was measured, and the conduction offsets on 40, many of them derived from measured gaps. They were 0.91 and 0.93 eV off (root mean square). Half of the valence offsets were within 0.38 eV, but 19 missed by over 1 eV, and the worst by 3.9 eV. Sorted afterwards, those with a face that is said to be made neutral by a partly filled plane, or with a warning of a field, did no better than predicting no change, and those with a gap of over 6 eV were about 1.2 eV off. The work and the dipole are unchecked. About a fifth of the library was added after this comparison: most of its magnets, ordered alloys and semimetals, every crystal of over 24 atoms, and those with Pr, Nd or a noble gas.", "properties": {"valence offset": {"bar": "missed, with a mean error in a change of 0.92 eV, against a bar of 0.35 and 1.76 for predicting no change", "least_change_taken_as_resolved": "0.95 eV"}, "conduction offset": {"bar": "missed, with a mean error in a change of 0.70 eV, against a bar of 0.35 and 1.42 for predicting no change", "least_change_taken_as_resolved": "0.95 eV"}}}, "known_limit": "Our DFT code often warns that a k-mesh, which is shifted off Γ, lacks the crystal's symmetry. For 107 bulk crystals with that warning, the HSE06 gaps were within 0.1 eV of VASP's. Its effect on the slabs is untested.", "warnings": ["Nothing tests how far the two crystals would react in time, or whether this interface could be grown. Other faces, endings or oxygen contents can give very different values."], "substrate": {"formula": "BaO", "space_group": "Fm-3m", "lattice_lengths_A": [5.516, 5.516, 5.516], "face": "(100)", "cells_in_the_ending": 1, "outer_planes_before_relaxing": "BaO, BaO at 2.8 Å", "on_the_relaxed_bare_face": "each element's outermost atom lies at a depth of 0.0 Å for Ba and 0.1 Å for O", "hse06_gap_eV": 3.23, "r2scan_rvv10_gap_without_spin_orbit_coupling_eV": 2.27, "spin_orbit_coupling_included": true, "bare_ionisation_energy_eV": 4.07, "bare_electron_affinity_eV": 0.84}, "film": {"formula": "Ca2SnO4", "space_group": "Pbam", "lattice_lengths_A": [5.748, 9.68, 3.268], "face": "(010)", "cells_in_the_ending": 1, "outer_planes_before_relaxing": "O, Sn at 0.5 Å, O at 1.0 Å, CaO at 2.3 Å", "on_the_relaxed_bare_face": "each element's outermost atom lies at a depth of 0.0 Å for O, 0.6 Å for Sn and 2.2 Å for Ca", "note": "The lattice lengths are the unstrained crystal's, and the bare levels the strained film's.", "hse06_gap_eV": 4.47, "r2scan_rvv10_gap_without_spin_orbit_coupling_eV": 3.46, "spin_orbit_coupling_included": true, "bare_ionisation_energy_eV": 7.94, "bare_electron_affinity_eV": 3.46}, "fit": "5 cells of Ca₂SnO₄(010) on 6 of BaO(100), with [102] along [01-3], in 91.3 Å² and 224 atoms; the film is strained by +0.3% and −3.0% in the plane and +1.6% along its normal", "values": {"valence_offset_eV": -1.32, "conduction_offset_eV": -0.07, "work_of_separation_J_per_m2": 1.21, "shortest_distance_across_A": 2.07, "interface_dipole_eV": 2.55, "alignment": "between types I and II, as the two conduction edges are nearly level"}, "standard_errors": {}, "definitions": {"valence_offset_eV": "The film's valence edge less the substrate's.", "conduction_offset_eV": "The film's conduction edge less the substrate's.", "work_of_separation_J_per_m2": "The energy to part the interface into two relaxed slabs, with the film still strained.", "shortest_distance_across_A": "The shortest distance between an atom of the substrate and one of the film.", "interface_dipole_eV": "How far joining raises the film's levels against the substrate's, from where a common vacuum level puts them."}, "search": ["the learned potential PET-MAD, with D3's dispersion, relaxed 30 placings of 3 pairs of endings, and has a work of separation of 1.23 J/m² for this one", "BaO ends, before relaxing and in one cell of its face, in BaO, BaO at 2.8 Å", "Ca₂SnO₄ ends, before relaxing and in one cell of its face, in O, Sn at 0.5 Å, O at 1.0 Å, CaO at 2.3 Å"], "other_endings": ["in the same DFT with Ca₂SnO₄ ending in CaO, O at 1.4 Å, Sn at 1.9 Å, O at 2.3 Å, which ranks 0.35 J/m² behind: valence offset −1.21 eV, conduction offset +0.04 eV, dipole +0.66 eV and work of separation 0.89 J/m², with a bare ionisation energy of 5.93 eV for Ca₂SnO₄ and Ca–O nearest across (its joined cell's furthest atom, of O, moved 0.97 Å)", "in the same DFT with Ca₂SnO₄ ending in CaO, CaO at 1.3 Å, O at 2.6 Å, which ranks 0.41 J/m² behind: valence offset −1.33 eV, conduction offset −0.09 eV, dipole +0.56 eV and work of separation 0.79 J/m², with a bare ionisation energy of 5.96 eV for Ca₂SnO₄ and Ca–O nearest across (its joined cell's furthest atom, of O, moved 0.72 Å)"], "bonding": "shortest distance across 2.07 Å (Sn–O, the film's atom first); contacts within 1.17 times their covalent radii and 0.7 Å of both atoms' shortest: Sn–O 3.3 per nm² at 2.07–2.09 Å, O–Ba 7.7 per nm² at 2.47–2.95 Å, Sn–Ba 2.2 per nm² at 3.32 Å", "structure": {"cell_A": [[3.901, 7.801, 0.0], [-7.801, 7.801, 0.0], [0.0, 0.0, 50.4]], "symbols": "Ba O Ba O Ba O Ba O Ba O Ba O Ba O Ba O Ba O Ba O Ba O Ba O Ba O Ba O Ba O Ba O Ba O Ba O Ba O Ba O Ba O Ba O Ba O Ba O Ba O Ba O Ba O Ba O Ba O Ba O Ba O Ba O Ba O Ba O Ba O Ba O Ba O Ba O Ba O Ba O Ba O Ba O Ca O O Ca O Sn O Ca O O Ca O Sn O Ca O O Ca O Sn O Ca O O Ca O Sn O Ca O O Ca O Sn O Ca O O Ca O Sn O Ca O O Ca O Sn O Ca O O Ca O Sn O Ca O O Ca O Sn O Ca O O Ca O Sn O Ca O O Ca O Sn O Ca O O Ca O Sn O Ca O O Ca O Sn O Ca O O Ca O Sn O Ca O O Ca O Sn O Ca O O Ca O Sn O Ca O O Ca O Sn O Ca O O Ca O Sn O Ca O O Ca O Sn O Ca O O Ca O Sn O", "substrate_atoms": 84, "positions_from_the_learned_potential_A": [[-3.9, 7.8, 6.7], [-1.96, 5.84, 6.84], [-1.95, 5.85, 9.43], [-3.91, 7.81, 9.37], [-3.9, 7.8, 12.21], [-1.95, 5.85, 12.21], [-1.95, 5.85, 14.97], [-3.9, 7.8, 14.97], [-3.9, 7.8, 17.72], [-1.95, 5.85, 17.72], [-1.99, 5.87, 20.78], [-3.79, 7.77, 20.41], [-0.16, 11.81, 23.8], [-2.22, 5.96, 23.83], [-3.9, 11.7, 6.7], [-1.96, 9.74, 6.84], [-1.95, 9.76, 9.43], [-3.91, 11.71, 9.37], [-3.9, 11.7, 12.21], [-1.95, 9.75, 12.21], [-1.95, 9.75, 14.97], [-3.9, 11.7, 14.97], [-3.9, 11.7, 17.72], [-1.95, 9.75, 17.72], [-1.95, 9.66, 20.58], [-3.86, 11.65, 20.49], [-4.35, 7.73, 23.62], [-2.38, 9.47, 23.81], [-3.9, 15.6, 6.7], [-1.96, 13.64, 6.84], [-5.85, 5.85, 9.43], [3.89, 7.81, 9.37], [3.9, 7.8, 12.21], [-1.95, 13.65, 12.21], [-1.95, 13.65, 14.97], [3.9, 7.8, 14.97], [3.9, 7.8, 17.72], [-1.95, 13.65, 17.72], [-5.74, 5.76, 20.39], [3.83, 7.86, 20.47], [-3.9, 11.68, 23.11], [-1.99, 13.53, 22.83], [-0.0, 3.9, 6.7], [-5.86, 9.74, 6.84], [-5.85, 9.76, 9.43], [-0.01, 3.9, 9.37], [0.0, 3.9, 12.21], [-5.85, 9.75, 12.21], [-5.85, 9.75, 14.97], [0.0, 3.9, 14.97], [0.0, 3.9, 17.72], [-5.85, 9.75, 17.72], [-5.8, 9.68, 20.38], [-0.1, 3.96, 20.52], [-7.65, 7.7, 23.09], [-5.77, 9.8, 22.83], [-0.0, 7.8, 6.7], [1.95, 5.84, 6.84], [1.95, 5.85, 9.43], [-0.01, 7.81, 9.37], [0.0, 7.8, 12.21], [1.95, 5.85, 12.21], [1.95, 5.85, 14.97], [0.0, 7.8, 14.97], [0.0, 7.8, 17.72], [1.95, 5.85, 17.72], [1.91, 5.89, 20.46], [-0.03, 7.86, 20.67], [0.35, 3.87, 23.28], [2.06, 6.01, 23.03], [-0.0, 11.7, 6.7], [1.95, 9.74, 6.84], [-1.95, 1.95, 9.43], [-0.01, 11.71, 9.37], [-3.9, 3.9, 12.21], [1.95, 9.75, 12.21], [1.95, 9.75, 14.97], [-3.9, 3.9, 14.97], [-0.0, 11.7, 17.72], [1.95, 9.75, 17.72], [-1.96, 2.03, 20.47], [0.05, 11.63, 20.48], [0.32, 7.86, 23.63], [-1.91, 2.4, 23.97], [1.83, 5.47, 43.7], [-4.16, 12.09, 43.7], [0.9, 3.54, 42.66], [-1.12, 4.63, 42.51], [2.48, 5.61, 41.19], [1.6, 3.72, 40.75], [-0.06, 4.96, 40.28], [-4.24, 13.73, 38.98], [-5.47, 11.72, 38.87], [-0.39, 3.14, 37.72], [0.84, 5.15, 37.61], [2.67, 5.75, 36.3], [-3.47, 12.32, 35.84], [-0.25, 4.84, 35.37], [1.58, 5.44, 34.06], [-4.21, 12.13, 33.95], [0.86, 3.55, 32.81], [-1.15, 4.66, 32.7], [2.48, 5.62, 31.39], [1.6, 3.73, 30.92], [-0.06, 4.97, 30.45], [-4.24, 13.75, 29.31], [-5.47, 11.7, 29.01], [-0.47, 3.04, 27.84], [0.75, 5.1, 27.74], [2.63, 5.72, 26.62], [-3.49, 12.37, 26.35], [-0.31, 4.67, 25.62], [-5.19, 10.15, 43.7], [-3.38, 8.97, 43.7], [-6.12, 8.22, 42.66], [-0.34, 1.51, 42.51], [-4.55, 10.29, 41.19], [-5.42, 8.4, 40.75], [0.72, 1.84, 40.28], [-3.46, 10.61, 38.98], [-4.69, 8.6, 38.87], [-7.41, 7.82, 37.72], [-6.19, 9.83, 37.61], [-4.35, 10.43, 36.3], [-2.69, 9.19, 35.84], [0.53, 1.72, 35.37], [-5.44, 10.12, 34.06], [-3.43, 9.01, 33.95], [-6.16, 8.23, 32.81], [-0.37, 1.54, 32.7], [-4.55, 10.3, 31.39], [-5.42, 8.41, 30.92], [0.72, 1.86, 30.51], [-3.44, 10.6, 29.24], [-4.69, 8.62, 29.01], [-7.34, 7.83, 28.11], [-6.16, 9.87, 27.61], [-4.32, 10.52, 26.21], [-2.51, 9.32, 25.86], [0.35, 1.48, 25.56], [-4.41, 7.03, 43.7], [-2.6, 5.85, 43.7], [-1.44, 12.9, 42.66], [-3.47, 13.99, 42.51], [-3.77, 7.17, 41.19], [-4.64, 5.28, 40.75], [-6.3, 6.52, 40.28], [-2.68, 7.49, 38.98], [-3.9, 5.48, 38.87], [-2.73, 12.5, 37.72], [-5.41, 6.71, 37.61], [-3.57, 7.31, 36.3], [-1.91, 6.07, 35.84], [-2.59, 14.2, 35.37], [-4.66, 7.0, 34.06], [-2.65, 5.89, 33.95], [-1.48, 12.91, 32.81], [-3.49, 14.02, 32.7], [-3.77, 7.18, 31.39], [-4.64, 5.29, 30.92], [-6.3, 6.53, 30.53], [-2.67, 7.51, 29.15], [-3.9, 5.52, 29.03], [-2.7, 12.57, 28.13], [-5.31, 6.77, 27.7], [-3.55, 7.44, 26.21], [-1.9, 6.04, 25.88], [-2.84, 14.21, 25.61], [-3.63, 3.91, 43.7], [-1.82, 2.73, 43.7], [-0.66, 9.78, 42.66], [-2.69, 10.87, 42.51], [-2.99, 4.05, 41.19], [0.04, 9.96, 40.75], [-1.62, 11.2, 40.28], [-1.9, 4.37, 38.98], [0.78, 10.16, 38.87], [-1.95, 9.38, 37.72], [-0.72, 11.39, 37.61], [-2.79, 4.19, 36.3], [-1.13, 2.95, 35.84], [-1.81, 11.08, 35.37], [0.02, 11.68, 34.06], [-1.87, 2.77, 33.95], [-0.7, 9.79, 32.81], [-2.71, 10.9, 32.7], [-2.99, 4.06, 31.39], [0.04, 9.97, 30.92], [-1.61, 11.2, 30.48], [-1.89, 4.37, 29.15], [0.77, 10.17, 29.04], [-1.99, 9.46, 27.84], [-0.7, 11.43, 27.8], [-2.87, 4.18, 26.33], [-1.31, 2.81, 25.94], [-1.84, 11.38, 25.71], [1.05, 8.59, 43.7], [2.86, 7.41, 43.7], [0.12, 6.66, 42.66], [-1.9, 7.75, 42.51], [1.7, 8.73, 41.19], [0.82, 6.84, 40.75], [-0.84, 8.08, 40.28], [-1.12, 1.25, 38.98], [1.56, 7.04, 38.87], [-1.17, 6.26, 37.72], [0.06, 8.27, 37.61], [1.89, 8.87, 36.3], [3.55, 7.63, 35.84], [-1.03, 7.96, 35.37], [0.8, 8.56, 34.06], [2.81, 7.45, 33.95], [0.08, 6.67, 32.81], [-1.93, 7.78, 32.7], [1.7, 8.74, 31.39], [0.82, 6.85, 30.92], [-0.85, 8.09, 30.44], [-1.11, 1.29, 29.25], [1.56, 7.04, 29.04], [-1.27, 6.21, 27.85], [-0.0, 8.24, 27.84], [1.79, 8.73, 26.52], [3.45, 7.59, 26.38], [-0.94, 7.92, 25.74]], "relaxed_positions_A": [[-3.9, 7.8, 6.7], [-1.96, 5.84, 6.84], [-1.95, 5.85, 9.43], [-3.91, 7.81, 9.37], [-3.9, 7.8, 12.21], [-1.95, 5.85, 12.21], [-1.95, 5.85, 14.97], [-3.9, 7.8, 14.97], [-3.9, 7.8, 17.72], [-1.95, 5.85, 17.72], [-2.0, 5.87, 20.75], [-3.81, 7.77, 20.44], [-0.15, 11.81, 23.77], [-2.21, 5.97, 23.82], [-3.9, 11.7, 6.7], [-1.96, 9.74, 6.84], [-1.95, 9.76, 9.43], [-3.91, 11.71, 9.37], [-3.9, 11.7, 12.21], [-1.95, 9.75, 12.21], [-1.95, 9.75, 14.97], [-3.9, 11.7, 14.97], [-3.9, 11.7, 17.72], [-1.95, 9.75, 17.72], [-1.95, 9.68, 20.58], [-3.88, 11.65, 20.5], [-4.34, 7.72, 23.58], [-2.4, 9.46, 23.79], [-3.9, 15.6, 6.7], [-1.96, 13.64, 6.84], [-5.85, 5.85, 9.43], [3.89, 7.81, 9.37], [3.9, 7.8, 12.21], [-1.95, 13.65, 12.21], [-1.95, 13.65, 14.97], [3.9, 7.8, 14.97], [3.9, 7.8, 17.72], [-1.95, 13.65, 17.72], [-5.76, 5.76, 20.39], [3.83, 7.84, 20.48], [-3.91, 11.66, 23.11], [-2.0, 13.51, 22.83], [-0.0, 3.9, 6.7], [-5.86, 9.74, 6.84], [-5.85, 9.76, 9.43], [-0.01, 3.9, 9.37], [0.0, 3.9, 12.21], [-5.85, 9.75, 12.21], [-5.85, 9.75, 14.97], [0.0, 3.9, 14.97], [0.0, 3.9, 17.72], [-5.85, 9.75, 17.72], [-5.81, 9.68, 20.37], [-0.1, 3.95, 20.52], [-7.66, 7.71, 23.11], [-5.78, 9.8, 22.83], [-0.0, 7.8, 6.7], [1.95, 5.84, 6.84], [1.95, 5.85, 9.43], [-0.01, 7.81, 9.37], [0.0, 7.8, 12.21], [1.95, 5.85, 12.21], [1.95, 5.85, 14.97], [0.0, 7.8, 14.97], [0.0, 7.8, 17.72], [1.95, 5.85, 17.72], [1.92, 5.88, 20.45], [-0.04, 7.85, 20.68], [0.33, 3.88, 23.26], [2.04, 6.02, 23.03], [-0.0, 11.7, 6.7], [1.95, 9.74, 6.84], [-1.95, 1.95, 9.43], [-0.01, 11.71, 9.37], [-3.9, 3.9, 12.21], [1.95, 9.75, 12.21], [1.95, 9.75, 14.97], [-3.9, 3.9, 14.97], [0.0, 11.7, 17.72], [1.95, 9.75, 17.72], [-1.95, 2.02, 20.47], [0.05, 11.61, 20.51], [0.27, 7.88, 23.56], [-1.91, 2.4, 23.98], [1.83, 5.47, 43.7], [-4.16, 12.1, 43.69], [0.9, 3.54, 42.66], [-1.13, 4.63, 42.51], [2.47, 5.61, 41.18], [1.6, 3.73, 40.75], [-0.06, 4.96, 40.28], [-4.24, 13.73, 38.98], [-5.47, 11.72, 38.87], [-0.4, 3.14, 37.72], [0.83, 5.15, 37.61], [2.67, 5.75, 36.3], [-3.47, 12.32, 35.83], [-0.26, 4.84, 35.37], [1.58, 5.44, 34.06], [-4.21, 12.13, 33.95], [0.86, 3.55, 32.8], [-1.15, 4.66, 32.69], [2.47, 5.62, 31.38], [1.6, 3.73, 30.92], [-0.06, 4.97, 30.45], [-4.24, 13.75, 29.29], [-5.47, 11.7, 29.01], [-0.46, 3.06, 27.84], [0.75, 5.11, 27.74], [2.65, 5.73, 26.65], [-3.48, 12.38, 26.32], [-0.3, 4.67, 25.62], [-5.2, 10.16, 43.7], [-3.38, 8.98, 43.69], [-6.12, 8.22, 42.66], [-0.35, 1.51, 42.51], [-4.55, 10.29, 41.18], [-5.42, 8.41, 40.75], [0.72, 1.84, 40.28], [-3.46, 10.61, 38.98], [-4.69, 8.6, 38.87], [-7.42, 7.82, 37.72], [-6.19, 9.83, 37.61], [-4.35, 10.43, 36.3], [-2.69, 9.2, 35.83], [0.52, 1.72, 35.37], [-5.44, 10.12, 34.06], [-3.43, 9.01, 33.95], [-6.16, 8.23, 32.8], [-0.37, 1.54, 32.69], [-4.55, 10.3, 31.38], [-5.43, 8.42, 30.92], [0.71, 1.86, 30.51], [-3.44, 10.6, 29.22], [-4.69, 8.62, 29.01], [-7.34, 7.83, 28.11], [-6.16, 9.88, 27.61], [-4.31, 10.53, 26.22], [-2.51, 9.31, 25.85], [0.35, 1.48, 25.56], [-4.42, 7.03, 43.7], [-2.6, 5.86, 43.69], [-1.44, 12.9, 42.66], [-3.47, 13.99, 42.51], [-3.77, 7.17, 41.18], [-4.64, 5.29, 40.75], [-6.3, 6.52, 40.28], [-2.68, 7.49, 38.98], [-3.91, 5.48, 38.87], [-2.74, 12.5, 37.72], [-5.41, 6.71, 37.61], [-3.57, 7.31, 36.3], [-1.91, 6.08, 35.83], [-2.6, 14.2, 35.37], [-4.66, 7.0, 34.06], [-2.65, 5.89, 33.95], [-1.48, 12.91, 32.8], [-3.49, 14.02, 32.69], [-3.77, 7.18, 31.38], [-4.65, 5.29, 30.92], [-6.3, 6.54, 30.53], [-2.67, 7.51, 29.13], [-3.9, 5.52, 29.03], [-2.69, 12.57, 28.12], [-5.31, 6.78, 27.69], [-3.54, 7.44, 26.19], [-1.89, 6.05, 25.86], [-2.84, 14.22, 25.6], [-3.64, 3.91, 43.7], [-1.82, 2.74, 43.69], [-0.66, 9.78, 42.66], [-2.69, 10.87, 42.51], [-2.99, 4.05, 41.18], [0.04, 9.97, 40.75], [-1.62, 11.21, 40.28], [-1.9, 4.37, 38.98], [0.77, 10.16, 38.87], [-1.96, 9.38, 37.72], [-0.73, 11.39, 37.61], [-2.79, 4.19, 36.3], [-1.13, 2.96, 35.83], [-1.82, 11.08, 35.37], [0.02, 11.68, 34.06], [-1.87, 2.77, 33.95], [-0.7, 9.79, 32.8], [-2.71, 10.9, 32.69], [-2.99, 4.06, 31.38], [0.04, 9.98, 30.92], [-1.62, 11.21, 30.48], [-1.89, 4.38, 29.13], [0.77, 10.18, 29.04], [-1.99, 9.46, 27.83], [-0.69, 11.43, 27.79], [-2.86, 4.19, 26.34], [-1.3, 2.82, 25.94], [-1.82, 11.37, 25.7], [1.05, 8.59, 43.7], [2.86, 7.42, 43.69], [0.12, 6.66, 42.66], [-1.91, 7.75, 42.51], [1.69, 8.73, 41.18], [0.82, 6.85, 40.75], [-0.84, 8.08, 40.28], [-1.12, 1.25, 38.98], [1.55, 7.04, 38.87], [-1.18, 6.26, 37.72], [0.05, 8.27, 37.61], [1.89, 8.87, 36.3], [3.55, 7.64, 35.83], [-1.04, 7.96, 35.37], [0.8, 8.56, 34.06], [2.81, 7.45, 33.95], [0.08, 6.67, 32.8], [-1.93, 7.78, 32.69], [1.69, 8.74, 31.38], [0.82, 6.86, 30.92], [-0.85, 8.1, 30.44], [-1.11, 1.3, 29.22], [1.55, 7.04, 29.04], [-1.26, 6.22, 27.85], [0.0, 8.25, 27.83], [1.82, 8.76, 26.58], [3.45, 7.6, 26.38], [-0.93, 7.93, 25.72]], "largest_force_eV_per_A": 0.013}, "run_times": ["structure search with the learned potential PET-MAD and D3 (224 atoms): 439 s on 16 vCPUs (Intel Xeon).", "r²SCAN+rVV10 potentials and edges of a bulk crystal in our DFT code, 2 runs (2 to 14 atoms): 4 to 17 s each on 16 vCPUs (AMD EPYC, Intel Xeon).", "HSE06 band edges of a bulk crystal in our DFT code, 2 runs (2 to 14 atoms): 5 to 13 s each on 16 vCPUs (AMD EPYC).", "r²SCAN+rVV10 relaxation of a slab in our DFT code, 7 runs (84 to 224 atoms): 53 to 830 s each on 16 vCPUs (AMD EPYC, Intel Xeon).", "r²SCAN+rVV10 single point of a slab in our DFT code, 7 runs (84 to 224 atoms): 37 to 633 s each on 16 vCPUs (AMD EPYC, Intel Xeon)."]}